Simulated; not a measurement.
{"formula": "CaB2S4", "space_group": "P2_1/c", "property": "elastic stiffness", "method": {"name": "r²SCAN, from the stresses under strains of about 1% with the atoms relaxed, at 0 K", "program": "dft", "known_error": "In our tests of r²SCAN on semiconductors and insulators without moments, the bulk modulus was typically 6% from the measured one (167 crystals), and the shear modulus 4%, mostly too high (57)."}, "notes": ["The constants are the independent ones, in Voigt's notation, with x along a and y in the plane of a and b.", "The first three moduli are a polycrystal's, as Hill's means of Reuss's and Voigt's bounds, and they give the sound speeds and the Debye temperature. The hydrostatic bulk modulus is a single crystal's, in the limit of zero pressure. The minimum conductivity is Cahill's estimate of what vibrations alone would carry in the same solid fully disordered, at high temperature, and isn't the crystal's.", "An elastically stable crystal can still have unstable vibrations.", "The remaining notes are on the crystal's structure and ground state.", "The gap in r²SCAN is typically 20 to 30% too narrow, by our tests."], "structure": {"cell": {"a": 6.273, "b": 13.935, "c": 6.106, "beta": 109.83}, "sites": [["Ca", "4e", 0.1911, 0.108, 0.2765], ["B", "4e", 0.2726, 0.7257, 0.8395], ["B", "4e", 0.4722, 0.5821, 0.5864], ["S", "4e", 0.0805, 0.7398, 0.0252], ["S", "4e", 0.255, 0.0037, 0.8681], ["S", "4e", 0.3844, 0.5961, 0.856], ["S", "4e", 0.4625, 0.1968, 0.04]], "relaxed_in": "r²SCAN", "starting_structure": "a guess, made by putting other elements into another crystal's structure, and relaxing or resizing it with learned potentials"}, "values": {"bulk_modulus_GPa": 51.3, "shear_modulus_GPa": 28.3, "young_modulus_GPa": 71.7, "poisson_ratio": 0.27, "elastically_stable": true, "elastic_constants_GPa": {"C11": 99.4, "C12": 30.3, "C13": 31.0, "C22": 101, "C23": 24.4, "C33": 102, "C44": 30.5, "C55": 28.5, "C66": 24.5, "C15": -3.5, "C25": -1.0, "C35": -20.2, "C46": -13.4}, "density_g_per_cm3": 2.51, "hydrostatic_bulk_modulus_GPa": 50.0, "bulk_modulus_bounds_GPa": [50.0, 52.7], "shear_modulus_bounds_GPa": [25.5, 31.2], "universal_anisotropy_index": 1.2, "bulk_over_shear_modulus": 1.81, "young_moduli_along_x_y_z_GPa": [84.4, 89.2, 77.0], "linear_compressibilities_along_x_y_z_per_TPa": [5.95, 6.28, 7.77], "longitudinal_sound_speed_km_per_s": 5.95, "transverse_sound_speed_km_per_s": 3.36, "mean_sound_speed_km_per_s": 3.73, "debye_temperature_K": 425, "minimum_lattice_thermal_conductivity_W_per_m_K": 1.0}, "ground_state": {"method": "r²SCAN", "program": "dft", "energy_above_hull_meV_per_atom": 14, "magnetic_order": "none"}, "notes_on_the_results": {"notes": ["The remaining notes are on the crystal's structure and ground state.", "Another structure of this formula, one built by analogy with a form of CaGa₂S₄, in space group Cccm, lies 13 meV per atom below the crystal."]}, "run_times": {"this_property": ["r²SCAN relaxation in a fixed cell for the elastic constants, 9 runs (28 atoms, 48 k-points): from 14 s (3 steps) to 27 s (5 steps) on 16 vCPUs (AMD EPYC), summing to 3.0 min."]}}